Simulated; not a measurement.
{"material": "Pm-3m LaAlO₃(110) on I4₁/a BaWO₄(101)", "family": "junctions of semiconductors and insulators", "design": {"substrate": "BaWO4", "film": "LaAlO3 Pm-3m", "fit": 1}, "method": "One abrupt interface between two stoichiometric slabs in vacuum, at 0 K, with the film strained to the substrate. Indices are on the axes of each space group's standard setting. Each crystal was relaxed beforehand in r²SCAN+rVV10 in VASP. The learned potential PET-MAD ranked its faces and endings, and with D3 chose the arrangement, and but for magnetic metals and some other magnets set the film's thinning and inner displacements and each slab's far face, which DFT holds as they are. r²SCAN+rVV10 in our DFT code (PAW, 480 eV, dipole correction) relaxed up to 6 Å on each side of the interface, and the same atoms of each slab alone, for up to three pairs of endings. The values are those of the pair with the highest work of separation less the cost of its two cuts, which is the potential's less what the bare slabs gain in DFT. Band edges are those of the unstrained bulk crystals in HSE06, plus any spin–orbit shift from r²SCAN in VASP, lined up by the atoms' potentials in each slab's middle, and followed to the interface along any field there.", "check_against_measurements": {"summary": "The valence offsets were compared with published measurements on 103 pairs, whatever face was measured, and the conduction offsets on 40, many of them derived from measured gaps. They were 0.91 and 0.93 eV off (root mean square). Half of the valence offsets were within 0.38 eV, but 19 missed by over 1 eV, and the worst by 3.9 eV. Sorted afterwards, those with a face that is said to be made neutral by a partly filled plane, or with a warning of a field, did no better than predicting no change, and those with a gap of over 6 eV were about 1.2 eV off. The work and the dipole are unchecked. About a fifth of the library was added after this comparison: most of its magnets, ordered alloys and semimetals, every crystal of over 24 atoms, and those with Pr, Nd or a noble gas.", "properties": {"valence offset": {"bar": "missed, with a mean error in a change of 0.92 eV, against a bar of 0.35 and 1.76 for predicting no change", "least_change_taken_as_resolved": "0.95 eV"}, "conduction offset": {"bar": "missed, with a mean error in a change of 0.70 eV, against a bar of 0.35 and 1.42 for predicting no change", "least_change_taken_as_resolved": "0.95 eV"}}}, "known_limit": "Our DFT code often warns that a k-mesh, which is shifted off Γ, lacks the crystal's symmetry. For 107 bulk crystals with that warning, the HSE06 gaps were within 0.1 eV of VASP's. Its effect on the slabs is untested.", "warnings": ["Nothing tests how far the two crystals would react in time, or whether this interface could be grown. Other faces, endings or oxygen contents can give very different values."], "caution": "Some of these results are doubtful; see the notes after them.", "substrate": {"formula": "BaWO4", "space_group": "I4_1/a", "lattice_lengths_A": [5.609, 5.609, 12.56], "face": "(101)", "cells_in_the_ending": 1, "outer_planes_before_relaxing": "BaO, O at 0.5 Å, O at 1.0 Å, WO at 1.4 Å", "on_the_relaxed_bare_face": "each element's outermost atom lies at a depth of 0.0 Å for O, 0.1 Å for Ba and 1.1 Å for W", "hse06_gap_eV": 6.22, "r2scan_rvv10_gap_without_spin_orbit_coupling_eV": 5.19, "spin_orbit_coupling_included": true, "bare_ionisation_energy_eV": 6.62, "bare_electron_affinity_eV": 0.41}, "film": {"formula": "LaAlO3", "space_group": "Pm-3m", "lattice_lengths_A": [3.775, 3.775, 3.775], "face": "(110)", "cells_in_the_ending": 1, "outer_planes_before_relaxing": "O, LaAlO at 1.3 Å, O₂ at 2.7 Å (the cut goes through a plane of O₂, and leaves it partly filled, with O)", "on_the_relaxed_bare_face": "each element's outermost atom lies at a depth of 0.0 Å for O, 1.0 Å for La and 1.1 Å for Al", "note": "The lattice lengths are the unstrained crystal's, and the bare levels the strained film's.", "hse06_gap_eV": 4.87, "r2scan_rvv10_gap_without_spin_orbit_coupling_eV": 4.0, "spin_orbit_coupling_included": true, "bare_ionisation_energy_eV": 7.51, "bare_electron_affinity_eV": 2.64}, "fit": "4 cells of LaAlO₃(110) on 2 of BaWO₄(101), with [001] along [11-1], in 77.2 Å² and 236 atoms; the film is strained by +0.4% and −4.6% in the plane and +1.2% along its normal", "values": {"valence_offset_eV": 2.23, "conduction_offset_eV": 0.89, "work_of_separation_J_per_m2": 0.83, "shortest_distance_across_A": 2.06, "interface_dipole_eV": 3.11, "alignment": "staggered (type II), with the lower conduction edge in BaWO₄ and the higher valence edge in LaAlO₃"}, "standard_errors": {}, "definitions": {"valence_offset_eV": "The film's valence edge less the substrate's.", "conduction_offset_eV": "The film's conduction edge less the substrate's.", "work_of_separation_J_per_m2": "The energy to part the interface into two relaxed slabs, with the film still strained.", "shortest_distance_across_A": "The shortest distance between an atom of the substrate and one of the film.", "interface_dipole_eV": "How far joining raises the film's levels against the substrate's, from where a common vacuum level puts them."}, "search": ["the learned potential PET-MAD, with D3's dispersion, relaxed 32 placings, and has a work of separation of 1.02 J/m² for this one", "BaWO₄ ends, before relaxing and in one cell of its face, in BaO, O at 0.5 Å, O at 1.0 Å, WO at 1.4 Å", "LaAlO₃ ends, before relaxing and in one cell of its face, in O, LaAlO at 1.3 Å, O₂ at 2.7 Å (the cut goes through a plane of O₂, and leaves it partly filled, with O)"], "other_endings": [], "bonding": "shortest distance across 2.06 Å (Al–O, the film's atom first); contacts within 1.17 times their covalent radii and 0.7 Å of both atoms' shortest: Al–O 2.6 per nm² at 2.06–2.12 Å, O–Ba 7.8 per nm² at 2.51–3.14 Å, La–O 3.9 per nm² at 2.70–3.15 Å, La–W 1.3 per nm² at 3.63 Å", "structure": {"cell_A": [[-2.805, 6.878, 0.0], [-8.414, -6.878, 0.0], [0.0, 0.0, 53.76]], "symbols": "Ba O O O W O O W O O O Ba Ba O O O W O O W O O O Ba Ba O O O W O O W O O O Ba Ba O O O W O O W O O O Ba Ba O O O W O O W O O O Ba Ba O O O W O O W O O O Ba Ba O O O W O O W O O O Ba Ba O O O W O O W O O O Ba O La Al O O O La Al O O O La Al O O O La Al O O O La Al O O O La Al O O O La Al O O O La Al O O O La Al O O O La Al O O O La Al O O O La Al O O O La Al O O O La Al O O O La Al O O O La Al O O O La Al O O O La Al O O O La Al O O O La Al O O O La Al O O O La Al O O O La Al O O O La Al O O O La Al O O O La Al O O O La Al O O O La Al O O", "substrate_atoms": 96, "positions_from_the_learned_potential_A": [[-2.73, 1.78, 7.53], [-6.67, -0.28, 7.42], [-2.18, 4.28, 7.75], [-7.75, -3.77, 8.31], [-2.76, 5.77, 8.52], [-4.17, -0.01, 8.79], [-1.34, 1.68, 9.72], [-8.42, -4.02, 9.93], [-6.34, -1.47, 10.1], [-9.11, -2.56, 10.68], [-4.3, 2.25, 10.98], [-2.8, -0.02, 11.19], [-2.8, 4.03, 12.48], [-1.3, 1.78, 12.7], [-10.5, -0.28, 12.98], [-7.7, -1.32, 13.45], [-8.41, -5.72, 13.76], [-4.31, 2.37, 14.01], [-9.71, -2.91, 14.79], [-8.41, -1.71, 15.04], [-0.72, 0.78, 15.35], [-9.13, -0.27, 15.81], [-7.12, -2.33, 16.1], [-2.8, 2.3, 16.32], [-2.8, 6.31, 17.6], [-9.71, -2.81, 17.82], [-7.7, -4.87, 18.11], [-2.09, 0.96, 18.57], [-8.41, -3.43, 18.88], [-7.12, -2.23, 19.13], [-9.71, -0.63, 19.91], [-2.8, 0.58, 20.16], [-9.13, -3.82, 20.47], [-3.52, 2.02, 20.94], [-7.12, -0.04, 21.22], [-2.8, 4.59, 21.44], [-8.51, -5.12, 22.81], [-10.03, -0.66, 23.18], [-7.71, -2.53, 23.1], [-1.75, 3.0, 24.77], [-8.41, -1.06, 23.86], [-1.79, 0.04, 24.11], [-4.27, 1.73, 25.18], [-2.77, 2.21, 25.99], [-8.63, -1.27, 25.58], [-3.18, 3.34, 27.35], [-2.13, 0.8, 26.85], [-6.07, 0.07, 26.29], [-8.34, 1.78, 7.53], [-1.06, -0.28, 7.42], [-4.99, -2.6, 7.75], [-4.94, 3.11, 8.31], [-5.56, -1.11, 8.52], [-9.78, -0.01, 8.79], [-6.95, 1.68, 9.72], [-5.61, 2.86, 9.93], [-3.53, 5.41, 10.1], [-3.5, -2.56, 10.68], [-7.11, -4.63, 10.98], [-8.41, -0.02, 11.19], [-5.61, -2.85, 12.48], [-6.9, 1.78, 12.7], [-4.89, -0.28, 12.98], [-2.09, -1.32, 13.45], [-5.61, 1.16, 13.76], [-7.12, -4.51, 14.01], [-4.1, -2.91, 14.79], [-2.8, -1.71, 15.04], [-6.33, 0.78, 15.35], [-3.52, -0.27, 15.81], [-4.31, 4.55, 16.1], [-5.61, -4.57, 16.32], [-5.61, -0.56, 17.6], [-4.1, -2.81, 17.82], [-4.89, 2.01, 18.11], [-7.7, 0.96, 18.57], [-5.61, 3.45, 18.88], [-4.31, 4.65, 19.13], [-4.1, -0.63, 19.91], [-8.41, 0.58, 20.16], [-6.33, 3.06, 20.47], [-6.33, -4.86, 20.94], [-1.51, -0.04, 21.22], [-5.61, -2.29, 21.44], [-5.53, 1.75, 22.74], [-4.51, -0.91, 23.76], [-5.01, 4.31, 23.04], [-7.39, 3.01, 24.73], [-2.84, -1.39, 24.22], [-7.27, 0.29, 23.87], [-7.14, -5.18, 25.06], [-5.88, -4.23, 25.88], [-2.57, -1.94, 25.88], [-6.54, -2.76, 26.61], [-8.15, 1.67, 27.32], [-2.71, 6.13, 26.15], [-5.68, 2.66, 46.34], [-2.7, -2.17, 45.35], [-7.06, 2.15, 45.25], [-5.24, -3.12, 45.47], [-8.45, 1.67, 44.05], [-6.04, 2.49, 43.8], [-5.1, -3.07, 42.56], [-4.72, 2.96, 42.6], [-5.42, 4.68, 42.59], [-5.92, 2.54, 41.19], [-8.38, 1.67, 41.27], [-7.53, -3.92, 39.89], [-7.18, 2.1, 39.89], [-5.08, -3.06, 39.89], [-8.41, 1.67, 38.54], [-5.96, 2.53, 38.54], [-5.08, -3.06, 37.19], [-9.64, 1.24, 37.19], [-7.53, -3.92, 37.19], [-5.96, 2.53, 35.84], [-8.41, 1.67, 35.84], [-7.53, -3.92, 34.49], [-7.18, 2.1, 34.49], [-5.08, -3.06, 34.49], [-8.39, 1.71, 33.12], [-5.9, 2.5, 33.19], [-5.06, -3.09, 31.76], [-9.64, 1.24, 31.8], [-7.59, -3.94, 31.79], [-6.02, 2.38, 30.56], [-8.49, 1.69, 30.33], [-7.6, -3.85, 28.92], [-7.1, 2.08, 29.07], [-5.03, -3.05, 29.11], [-5.7, 2.44, 27.97], [-9.19, -2.5, 46.34], [-9.01, -0.45, 45.35], [-2.15, 3.86, 45.25], [-3.14, 5.48, 45.47], [-3.54, 3.39, 44.05], [-9.54, -2.67, 43.8], [-2.99, 5.53, 42.56], [-8.23, -2.2, 42.6], [-8.92, -0.47, 42.59], [-9.42, -2.62, 41.19], [-3.47, 3.39, 41.27], [-5.43, 4.68, 39.89], [-2.28, 3.82, 39.89], [-2.98, 5.54, 39.89], [-3.5, 3.39, 38.54], [-9.46, -2.63, 38.54], [-2.98, 5.54, 37.19], [-4.73, 2.96, 37.19], [-5.43, 4.68, 37.19], [-9.46, -2.63, 35.84], [-3.5, 3.39, 35.84], [-5.43, 4.68, 34.49], [-2.28, 3.82, 34.49], [-2.98, 5.54, 34.49], [-3.47, 3.4, 33.11], [-9.42, -2.61, 33.2], [-3.03, 5.51, 31.81], [-4.75, 2.98, 31.76], [-5.48, 4.65, 31.9], [-9.64, -2.54, 30.59], [-3.63, 3.47, 30.29], [-5.46, 4.62, 28.47], [-2.22, 3.88, 29.06], [-3.16, 5.55, 28.81], [-9.21, -2.44, 28.05], [-4.28, -0.78, 46.34], [-4.1, 1.27, 45.35], [-5.65, -1.29, 45.25], [-6.65, 0.32, 45.47], [-7.05, -1.77, 44.05], [-4.64, -0.95, 43.8], [-6.5, 0.37, 42.56], [-3.32, -0.48, 42.6], [-4.02, 1.24, 42.59], [-4.51, -0.9, 41.19], [-6.98, -1.77, 41.27], [-8.94, -0.48, 39.89], [-5.78, -1.34, 39.89], [-6.48, 0.38, 39.89], [-7.01, -1.77, 38.54], [-4.55, -0.91, 38.54], [-6.48, 0.38, 37.19], [-8.23, -2.2, 37.19], [-8.94, -0.48, 37.19], [-4.55, -0.91, 35.84], [-7.01, -1.77, 35.84], [-8.94, -0.48, 34.49], [-5.78, -1.34, 34.49], [-6.48, 0.38, 34.49], [-6.96, -1.8, 33.12], [-4.51, -0.85, 33.22], [-6.49, 0.37, 31.85], [-8.24, -2.21, 31.79], [-8.85, -0.45, 31.83], [-4.69, -0.86, 30.66], [-7.05, -1.86, 30.34], [-9.0, -0.45, 29.17], [-5.63, -1.33, 29.26], [-6.65, 0.21, 28.99], [-4.42, -0.75, 28.01], [-7.78, -5.94, 46.34], [-7.61, -3.89, 45.35], [-0.75, 0.43, 45.25], [-1.74, 2.04, 45.47], [-2.14, -0.05, 44.05], [-8.14, -6.11, 43.8], [-1.59, 2.09, 42.56], [-9.63, 1.24, 42.6], [-7.52, -3.91, 42.59], [-8.02, -6.06, 41.19], [-2.07, -0.05, 41.27], [-4.03, 1.24, 39.89], [-0.87, 0.38, 39.89], [-1.57, 2.1, 39.89], [-2.1, -0.05, 38.54], [-8.06, -6.07, 38.54], [-1.57, 2.1, 37.19], [-3.33, -0.48, 37.19], [-4.03, 1.24, 37.19], [-8.06, -6.07, 35.84], [-2.1, -0.05, 35.84], [-4.03, 1.24, 34.49], [-0.87, 0.38, 34.49], [-1.57, 2.1, 34.49], [-2.05, -0.04, 33.1], [-8.0, -6.07, 33.21], [-1.58, 2.12, 31.81], [-3.31, -0.5, 31.79], [-3.94, 1.28, 31.79], [-8.11, -6.21, 30.61], [-2.18, -0.16, 30.29], [-4.02, 1.27, 29.2], [-0.8, 0.43, 29.2], [-1.6, 2.11, 29.26], [-7.91, -5.94, 28.01]], "relaxed_positions_A": [[-2.73, 1.78, 7.53], [-6.67, -0.28, 7.42], [-2.18, 4.28, 7.75], [-7.75, -3.77, 8.31], [-2.76, 5.77, 8.52], [-4.17, -0.01, 8.79], [-1.34, 1.68, 9.72], [-8.42, -4.02, 9.93], [-6.34, -1.47, 10.1], [-9.11, -2.56, 10.68], [-4.3, 2.25, 10.98], [-2.8, -0.02, 11.19], [-2.8, 4.03, 12.48], [-1.3, 1.78, 12.7], [-10.5, -0.28, 12.98], [-7.7, -1.32, 13.45], [-8.41, -5.72, 13.76], [-4.31, 2.37, 14.01], [-9.71, -2.91, 14.79], [-8.41, -1.71, 15.04], [-0.72, 0.78, 15.35], [-9.13, -0.27, 15.81], [-7.12, -2.33, 16.1], [-2.8, 2.3, 16.32], [-2.8, 6.31, 17.6], [-9.71, -2.81, 17.82], [-7.7, -4.87, 18.11], [-2.09, 0.96, 18.57], [-8.41, -3.43, 18.88], [-7.12, -2.23, 19.13], [-9.71, -0.63, 19.91], [-2.8, 0.58, 20.16], [-9.13, -3.82, 20.47], [-3.52, 2.02, 20.94], [-7.12, -0.04, 21.22], [-2.8, 4.59, 21.44], [-8.53, -5.12, 22.85], [-10.01, -0.64, 23.11], [-7.71, -2.53, 23.06], [-1.81, 3.05, 24.68], [-8.41, -1.07, 23.83], [-1.76, 0.01, 24.06], [-4.29, 1.73, 25.17], [-2.79, 2.25, 25.95], [-8.64, -1.3, 25.55], [-3.19, 3.36, 27.32], [-2.1, 0.85, 26.76], [-6.07, 0.08, 26.31], [-8.34, 1.78, 7.53], [-1.06, -0.28, 7.42], [-4.99, -2.6, 7.75], [-4.94, 3.11, 8.31], [-5.56, -1.11, 8.52], [-9.78, -0.01, 8.79], [-6.95, 1.68, 9.72], [-5.61, 2.86, 9.93], [-3.53, 5.41, 10.1], [-3.5, -2.56, 10.68], [-7.11, -4.63, 10.98], [-8.41, -0.02, 11.19], [-5.61, -2.85, 12.48], [-6.9, 1.78, 12.7], [-4.89, -0.28, 12.98], [-2.09, -1.32, 13.45], [-5.61, 1.16, 13.76], [-7.12, -4.51, 14.01], [-4.1, -2.91, 14.79], [-2.8, -1.71, 15.04], [-6.33, 0.78, 15.35], [-3.52, -0.27, 15.81], [-4.31, 4.55, 16.1], [-5.61, -4.57, 16.32], [-5.61, -0.56, 17.6], [-4.1, -2.81, 17.82], [-4.89, 2.01, 18.11], [-7.7, 0.96, 18.57], [-5.61, 3.45, 18.88], [-4.31, 4.65, 19.13], [-4.1, -0.63, 19.91], [-8.41, 0.58, 20.16], [-6.33, 3.06, 20.47], [-6.33, -4.86, 20.94], [-1.51, -0.04, 21.22], [-5.61, -2.29, 21.44], [-5.52, 1.74, 22.8], [-4.49, -0.89, 23.67], [-4.98, 4.29, 23.02], [-7.37, 3.02, 24.66], [-2.83, -1.39, 24.18], [-7.27, 0.28, 23.86], [-7.13, -5.18, 25.03], [-5.86, -4.22, 25.83], [-2.59, -1.92, 25.85], [-6.52, -2.74, 26.53], [-8.15, 1.68, 27.28], [-2.71, 6.12, 26.19], [-5.68, 2.66, 46.38], [-2.71, -2.17, 45.39], [-7.06, 2.15, 45.28], [-5.25, -3.12, 45.5], [-8.45, 1.67, 44.08], [-6.04, 2.49, 43.84], [-5.1, -3.06, 42.59], [-4.73, 2.96, 42.63], [-5.42, 4.69, 42.62], [-5.92, 2.54, 41.23], [-8.38, 1.68, 41.31], [-7.54, -3.92, 39.93], [-7.19, 2.1, 39.93], [-5.08, -3.06, 39.93], [-8.42, 1.67, 38.58], [-5.96, 2.53, 38.58], [-5.08, -3.06, 37.22], [-9.64, 1.24, 37.22], [-7.54, -3.92, 37.22], [-5.96, 2.53, 35.87], [-8.42, 1.67, 35.87], [-7.54, -3.92, 34.52], [-7.19, 2.1, 34.52], [-5.08, -3.06, 34.52], [-8.4, 1.72, 33.13], [-5.91, 2.5, 33.2], [-5.07, -3.08, 31.79], [-9.65, 1.25, 31.82], [-7.59, -3.93, 31.77], [-6.02, 2.39, 30.56], [-8.49, 1.69, 30.32], [-7.6, -3.86, 28.94], [-7.11, 2.09, 29.08], [-5.06, -3.05, 29.09], [-5.7, 2.45, 27.96], [-9.19, -2.49, 46.38], [-9.02, -0.45, 45.39], [-2.15, 3.87, 45.28], [-3.14, 5.48, 45.5], [-3.54, 3.39, 44.08], [-9.55, -2.67, 43.84], [-3.0, 5.53, 42.59], [-8.23, -2.19, 42.63], [-8.93, -0.47, 42.62], [-9.43, -2.62, 41.23], [-3.48, 3.4, 41.31], [-5.44, 4.68, 39.93], [-2.28, 3.82, 39.93], [-2.98, 5.54, 39.93], [-3.51, 3.39, 38.58], [-9.47, -2.63, 38.58], [-2.98, 5.54, 37.22], [-4.73, 2.96, 37.22], [-5.44, 4.68, 37.22], [-9.47, -2.63, 35.87], [-3.51, 3.39, 35.87], [-5.44, 4.68, 34.52], [-2.28, 3.82, 34.52], [-2.98, 5.54, 34.52], [-3.47, 3.4, 33.12], [-9.43, -2.61, 33.21], [-3.03, 5.51, 31.84], [-4.75, 2.98, 31.77], [-5.48, 4.66, 31.89], [-9.64, -2.54, 30.58], [-3.65, 3.49, 30.27], [-5.46, 4.63, 28.53], [-2.22, 3.89, 29.06], [-3.17, 5.56, 28.78], [-9.22, -2.43, 28.03], [-4.28, -0.77, 46.38], [-4.11, 1.27, 45.39], [-5.66, -1.29, 45.28], [-6.65, 0.32, 45.5], [-7.05, -1.77, 44.08], [-4.64, -0.95, 43.84], [-6.5, 0.37, 42.59], [-3.33, -0.47, 42.63], [-4.02, 1.25, 42.62], [-4.52, -0.9, 41.23], [-6.98, -1.76, 41.31], [-8.94, -0.48, 39.93], [-5.79, -1.34, 39.93], [-6.49, 0.38, 39.93], [-7.01, -1.77, 38.58], [-4.56, -0.91, 38.58], [-6.49, 0.38, 37.22], [-8.24, -2.2, 37.22], [-8.94, -0.48, 37.22], [-4.56, -0.91, 35.87], [-7.01, -1.77, 35.87], [-8.94, -0.48, 34.52], [-5.79, -1.34, 34.52], [-6.49, 0.38, 34.52], [-6.96, -1.8, 33.13], [-4.52, -0.85, 33.23], [-6.49, 0.38, 31.89], [-8.25, -2.2, 31.8], [-8.86, -0.45, 31.84], [-4.69, -0.85, 30.66], [-7.06, -1.85, 30.34], [-9.0, -0.44, 29.19], [-5.63, -1.32, 29.26], [-6.66, 0.21, 28.97], [-4.42, -0.75, 28.01], [-7.79, -5.93, 46.38], [-7.61, -3.89, 45.39], [-0.75, 0.43, 45.28], [-1.74, 2.04, 45.5], [-2.14, -0.05, 44.08], [-8.15, -6.11, 43.84], [-1.6, 2.09, 42.59], [-9.64, 1.25, 42.63], [-7.53, -3.91, 42.62], [-8.02, -6.05, 41.23], [-2.07, -0.04, 41.31], [-4.03, 1.24, 39.93], [-0.88, 0.38, 39.93], [-1.58, 2.1, 39.93], [-2.1, -0.05, 38.58], [-8.06, -6.07, 38.58], [-1.58, 2.1, 37.22], [-3.33, -0.48, 37.22], [-4.03, 1.24, 37.22], [-8.06, -6.07, 35.87], [-2.1, -0.05, 35.87], [-4.03, 1.24, 34.52], [-0.88, 0.38, 34.52], [-1.58, 2.1, 34.52], [-2.06, -0.03, 33.12], [-8.02, -6.06, 33.22], [-1.57, 2.12, 31.84], [-3.32, -0.49, 31.8], [-3.94, 1.29, 31.78], [-8.11, -6.2, 30.61], [-2.18, -0.16, 30.29], [-4.02, 1.28, 29.22], [-0.79, 0.44, 29.22], [-1.61, 2.11, 29.24], [-7.91, -5.93, 28.01]], "largest_force_eV_per_A": 0.055}, "notes_on_the_results": {"warnings": ["In the slab of LaAlO₃, the elements' potentials have shifted from the bulk's by amounts that differ by 0.28 eV, and their mean places its edges.", "LaAlO₃'s bare levels, and so the dipole, are those of its partly filled plane, and may be far from a real surface's. So may the line-up, where the crystals hardly bond.", "The joined cell has rearranged, moving an atom of O in BaWO₄ by 1.6 Å, and another search could end elsewhere."]}, "run_times": ["structure search with the learned potential PET-MAD and D3 (236 atoms): 634 s on 16 vCPUs (AMD EPYC).", "r²SCAN+rVV10 potentials and edges of a bulk crystal in our DFT code, 2 runs (5 to 12 atoms): 4 to 6 s each on 16 vCPUs (AMD EPYC).", "HSE06 band edges of a bulk crystal in our DFT code, 2 runs (5 to 12 atoms): 5 to 25 s each on 16 vCPUs (AMD EPYC, Intel Xeon).", "r²SCAN+rVV10 relaxation of a slab in our DFT code, 3 runs (96 to 236 atoms): 46 to 668 s each on 16 vCPUs (AMD EPYC).", "r²SCAN+rVV10 single point of a slab in our DFT code, 3 runs (96 to 236 atoms): 43 to 350 s each on 16 vCPUs (AMD EPYC, Intel Xeon)."]}